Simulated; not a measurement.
{"formula": "Ni7Au2", "space_group": "P-31m", "property": "magnetic ground state among collinear orders", "method": {"name": "r²SCAN", "program": "dft", "known_error": "On metals of V to Ni other than oxides and halides in our tests, it told rightly whether a magnet has a net moment or is an antiferromagnet in 82 of 96, made strong magnets' net moments 14% too large on average, and gave moments to 13 of 22 that have no magnetic order. Its competing phases and elements may have used any of our builds. Put on one zero, their energies agreed within 0.13 meV per atom in nine of ten, but about one magnetic run in fifty ended in another state."}, "notes": ["The moments are spins alone, and a site's is that within a sphere whose radius is about 0.4 of its atom's shortest bond.", "A label such as Ni1 counts that element's sites, in the structure's order.", "The values with spin–orbit coupling rest on a further run, with no atom moved and the spins started along c. All the others leave it out.", "Moments that are too large can reverse the polarisation's sign, as they do in iron.", "In our tests r²SCAN made most magnetic metals' net moments too large, a few by over half. A weak moment can be several times too large, and even a large one may not be real."], "caution": "Some of these results are doubtful; see the notes after them.", "structure": {"cell": {"a": 4.533, "c": 6.23}, "sites": [["Ni", "1a", 0, 0, 0], ["Ni", "6k", 0.326, 0, 0.3492], ["Au", "2c", "1/3", "2/3", 0]], "relaxed_in": "r²SCAN", "starting_structure": "a guess, made by putting other elements into a known structure and scaling its cell"}, "values": {"magnetic_order": "ferromagnetic", "kind_of_order_is_decided_in_this_method": true, "net_moment_μB_per_formula_unit": 5.13, "magnetisation_T": 0.54, "site_moments_μB": {"Ni1": 0.57, "Ni2": 0.84}, "spin_polarisation_at_fermi_level_percent": -76, "with_spin_orbit": {"sizes_of_spin_moments_μB": {"Ni": {"from": 0.51, "to": 0.81}}, "net_spin_moment_μB_per_formula_unit": 4.93}, "without_it_on_the_same_k_points": {"sizes_of_spin_moments_μB": {"Ni": {"from": 0.51, "to": 0.82}}, "net_spin_moment_μB_per_formula_unit": 4.94}, "list_of_orders": [{"order": "parallel spins", "energy_meV_per_magnetic_atom": 0}, {"order": "spins opposed in none of the Ni2–Ni2 pairs at 2.39 Å, none at 2.45 Å and half of the Ni1–Ni2 pairs at 2.63 Å", "energy_meV_per_magnetic_atom": 6.0}, {"order": "spins opposed in none of the Ni2–Ni2 pairs at 2.39 Å, 2/3 at 2.45 Å and none of the Ni1–Ni2 pairs at 2.63 Å", "energy_meV_per_magnetic_atom": 40}, {"order": "spins opposed in all of the Ni2–Ni2 pairs at 2.39 Å, all at 2.45 Å and none of the Ni1–Ni2 pairs at 2.63 Å", "energy_meV_per_magnetic_atom": 70}]}, "ground_state": {"method": "r²SCAN", "program": "dft", "energy_above_hull_meV_per_atom": 148}, "notes_on_the_results": {"notes": ["By their coarse meshes of k-points, the list's energies can be several meV off.", "The polarisation is averaged over about 0.1 eV, and is negative since it favours the minority spin.", "This is the lowest state found from 12 collinear starts. The list's distances and energies, per Ni, are from rougher runs with fewer k-points, on the structure relaxed from parallel spins. With the two compared states relaxed and with the full k-points, the best other state lies 6.5 meV per Ni higher. The list leaves out further states, from +57 up."]}}